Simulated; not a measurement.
{"series": "Selective deposition: InMe₃ [trimethylindium] on a layer of BuSH [butanethiol] on each surface", "what_changes": "the surface", "about": "These values are gathered from the members' own records, and the series may have further members that aren't given here. A pair of members is compared in the methods that have both. The methods disagree on it if two put it in opposite orders, each by more than any stated margin, and it's otherwise too close to tell if one is within that margin. Signs are counted likewise. A percentage is null where the mean size is within the margin. Agreement between methods doesn't show that they're right.", "quantities": [{"quantity": "the whole precursor's adsorption energy on the full layer, in eV", "methods_and_checks": ["Plane-wave PAW DFT on slabs in the DFT code. Learned potentials proposed the structures, r²SCAN+rVV10 converged them, and any other method is a single point on those. Energies have no zero-point terms. Each member has the fastest of its searched reactions, by transition-state theory at 250 °C and 10 Pa, so the sort can change along the series. A product can fall back until its by-product leaves, or until a further step uses it up, which is assumed to take a second. An H atom that splits off an arriving molecule on a metal is assumed not to return. The layer is one packing in a small periodic cell, on an ideal slab, and a missing molecule repeats in every cell. A real layer has a range of gaps, and boundaries and dirt, and can spread aside to make room. A co-reactant can also change it, as by hydrolysing a silane's remaining ligands. So these numbers don't say whether a real film grows. No barrier in a layer has been checked against a measurement. Forty cases on layers were searched again, from another seed and with twice the effort. In r²SCAN+rVV10, 76 bound states moved by 0.06 eV on average (5% of the binding), and three were lower by 0.2 to 0.9 eV. 126 reactions' tops moved by 0.15 eV (13% of their mean distance from the gas's level): 12 were lower by 0.2 to 1.3 eV, and 14 higher by 0.2 to 1.0. So the fastest rate at 250 °C moved over a hundredfold on 17 of 75 faces. Both searches share their potentials and their rules for sites, and can miss the same path. These are calculated steps on ideal slabs, and no forecast of whether or where a film grows, even where the methods agree. A rule that we built on such steps called 22 of 50 published cases of selective deposition rightly (44%), where always saying “no selectivity” gets 25."], "members": [{"member": "amorphous HfO₂ with 6.7 OH per nm²", "r²SCAN+rVV10": -0.96, "rev-vdW-DF2": -0.78, "optB88-vdW": -0.98, "HSE06-D3(BJ)": -0.96, "ωB97M-V": -0.94}, {"member": "bare Mo(110)", "r²SCAN+rVV10": -0.46, "rev-vdW-DF2": -0.37, "optB88-vdW": -0.55}, {"member": "bare TiN(100)", "r²SCAN+rVV10": -0.42, "rev-vdW-DF2": -0.33, "optB88-vdW": -0.49}], "agreement": {"margin": 0.1, "all methods": {"on_each_member's_sign": {"agree": 3, "disagree": 0}, "on_each_pair's_order": {"agree": 2, "disagree": 0, "too_close_to_tell": 1}}, "rev-vdW-DF2 against r²SCAN+rVV10": {"on_each_member's_sign": {"agree": 3, "disagree": 0}, "on_each_pair's_order": {"agree": 2, "disagree": 0, "too_close_to_tell": 1}, "mean_difference": 0.12, "mean_absolute_difference_as_percent_of_the_mean_size": 19.6, "mean_absolute_difference_in_changes_between_members_as_percent_of_their_mean_size": 16.7}, "optB88-vdW against r²SCAN+rVV10": {"on_each_member's_sign": {"agree": 3, "disagree": 0}, "on_each_pair's_order": {"agree": 2, "disagree": 0, "too_close_to_tell": 1}, "mean_difference": -0.06, "mean_absolute_difference_as_percent_of_the_mean_size": 9.8, "mean_absolute_difference_in_changes_between_members_as_percent_of_their_mean_size": 13.0}}}, {"quantity": "the energy of the fastest reaction's top on the full layer, from the reactants, in eV"}, {"quantity": "the whole precursor's adsorption energy on the layer with one molecule missing, in eV", "methods_and_checks": ["Plane-wave PAW DFT on slabs in the DFT code. Learned potentials proposed the structures, r²SCAN+rVV10 converged them, and any other method is a single point on those. Energies have no zero-point terms. Each member has the fastest of its searched reactions, by transition-state theory at 250 °C and 10 Pa, so the sort can change along the series. A product can fall back until its by-product leaves, or until a further step uses it up, which is assumed to take a second. An H atom that splits off an arriving molecule on a metal is assumed not to return. The layer is one packing in a small periodic cell, on an ideal slab, and a missing molecule repeats in every cell. A real layer has a range of gaps, and boundaries and dirt, and can spread aside to make room. A co-reactant can also change it, as by hydrolysing a silane's remaining ligands. So these numbers don't say whether a real film grows. No barrier in a layer has been checked against a measurement. Forty cases on layers were searched again, from another seed and with twice the effort. In r²SCAN+rVV10, 76 bound states moved by 0.06 eV on average (5% of the binding), and three were lower by 0.2 to 0.9 eV. 126 reactions' tops moved by 0.15 eV (13% of their mean distance from the gas's level): 12 were lower by 0.2 to 1.3 eV, and 14 higher by 0.2 to 1.0. So the fastest rate at 250 °C moved over a hundredfold on 17 of 75 faces. Both searches share their potentials and their rules for sites, and can miss the same path. These are calculated steps on ideal slabs, and no forecast of whether or where a film grows, even where the methods agree. A rule that we built on such steps called 22 of 50 published cases of selective deposition rightly (44%), where always saying “no selectivity” gets 25."], "members": [{"member": "amorphous HfO₂ with 6.7 OH per nm²", "r²SCAN+rVV10": -1.05, "rev-vdW-DF2": -0.86, "optB88-vdW": -1.07, "HSE06-D3(BJ)": -1.11, "ωB97M-V": -1.12}, {"member": "bare Mo(110)", "r²SCAN+rVV10": -0.4, "rev-vdW-DF2": -0.38, "optB88-vdW": -0.58}, {"member": "bare TiN(100)", "r²SCAN+rVV10": -0.45, "rev-vdW-DF2": -0.39, "optB88-vdW": -0.57}], "agreement": {"margin": 0.1, "all methods": {"on_each_member's_sign": {"agree": 3, "disagree": 0}, "on_each_pair's_order": {"agree": 2, "disagree": 0, "too_close_to_tell": 1}}, "rev-vdW-DF2 against r²SCAN+rVV10": {"on_each_member's_sign": {"agree": 3, "disagree": 0}, "on_each_pair's_order": {"agree": 2, "disagree": 0, "too_close_to_tell": 1}, "mean_difference": 0.09, "mean_absolute_difference_as_percent_of_the_mean_size": 14.2, "mean_absolute_difference_in_changes_between_members_as_percent_of_their_mean_size": 26.2}, "optB88-vdW against r²SCAN+rVV10": {"on_each_member's_sign": {"agree": 3, "disagree": 0}, "on_each_pair's_order": {"agree": 2, "disagree": 0, "too_close_to_tell": 1}, "mean_difference": -0.107, "mean_absolute_difference_as_percent_of_the_mean_size": 16.8, "mean_absolute_difference_in_changes_between_members_as_percent_of_their_mean_size": 24.6}}}, {"quantity": "the energy of the fastest reaction's top on the layer with one molecule missing, from the reactants, in eV"}]}